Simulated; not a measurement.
{"property": "binding of a point defect to a dislocation", "host": "Rh", "host_structure": "fcc", "dislocation": "1/2⟨110⟩ edge dislocation", "burgers_vector": "1/2⟨110⟩, 2.67 Å long", "line": "⟨112⟩", "glide_plane": "{111}", "defect": "Nb in place of Rh", "series": ["Substitutes for Rh, and its vacancy, at the 1/2⟨110⟩ edge dislocation in Rh, by defect", "Nb in place of Rh at the dislocations of Rh, by dislocation", "Substitutional Nb at the 1/2⟨110⟩ edge dislocation in fcc elements, by host"], "definition": "The defect's energy in the perfect crystal less that at its best place found at the core, each over the same cell without it, so that a positive value means attraction. The defect is defined by the atoms added and removed, and may take any shape.", "cell": "A periodic cell of 744 atoms, 9.3 Å long along the line, has two straight dislocations of opposite sign. Each lies 24 Å from the nearest other, and the cell was strained to cancel its mean normal stresses across the line, which leaves shear stresses of up to 1.4 GPa. Like dislocations repeat every 42 Å on a glide plane, which makes a split or spread core narrower than a lone one. One dislocation takes the defect.", "method": "Plane-wave PAW DFT in our DFT code, at 0 K, with no vibrations or spin–orbit coupling. Every run has a cutoff of 330 eV (the middle of its fade, and below the program's default for many elements), with our DFT code's larger frozen core for Rh, and Gaussian smearing of 0.25 eV. PBEsol relaxed the structures, at its own lattice. The values in r²SCAN and RPBE are single points on those, scaled to each one's own volume. Each supercell's energy follows our DFT code's search for lower electronic states, magnetic ones included. The reference is a perfect supercell of 288 atoms with the same length along the line. Forces are under 0.02 eV/Å, with the atoms over 11 Å across the line from the defect held, on a 1×1×2 k-mesh that is shifted by a quarter step. Half-shifted meshes of 2×2×7 and 3×3×7 in the two cells, run from the same moments with no new search, change PBEsol's binding by -0.04 eV, which is added to each method's value. They also decide between places within 0.08 eV.", "search": "At the core the learned potential PET-MAD made 47 relaxations, from unlike sites and from random leaps. DFT relaxed 6 structures: the lowest of those and some sites picked for their strain or bonding. The perfect crystal was searched likewise, with 1 in DFT.", "known_errors": "This kind of calculation narrowly missed its check against measurements. r²SCAN gave 9 of 13 bindings within a factor of 1.5 (median error 18%), while H in Al, N in Fe, O in Ta and Ag in Al were 36 to 70% too weak. Differences between like cases had 13 of 16 signs right, but a median error of 53%, where 50% was allowed. That covers only the hosts Al, Fe, Ni, Cu, Ag, Ta and W. In a test with embedded-atom potentials, this cell bound a vacancy 16% more strongly in Al and 26% more strongly in Cu than a cell over twice as wide. In 5 DFT repeats, a line at least half as long again changed the binding by 0.015 eV (3%) on average. In 11 random cases, a search twice as wide and from another seed changed none by over 0.03 eV (3%). On nine bindings in Al, Cu, Mo and W, eight of them in smaller cells, r²SCAN in VASP differed by 0.012 eV (2%) on average, and by at most 0.035 eV (9%). On 27 in Al, Nb and Ta it differed by 0.029 eV (4%) on average, and most for Fe, whose moments differed too: by 0.12 eV (14%) in Ta, and by 0.23 eV in Nb, where our DFT code found no binding. In 58 tests of r²SCAN, PBEsol and RPBE on small cells, these settings gave forces within 0.5% of those at 600 eV with the default cores.", "binding_energy_eV": {"PBEsol": 0.47, "r²SCAN": 0.47, "RPBE": 0.38}, "agreement": "All find attraction. They span 0.09 eV, or 20% of their mean size.", "by_place": {"about": "PBEsol's binding at each unlike place that it relaxed, on the relaxations' mesh, plus the finer meshes' change of the best place's binding. So the other rows can be 0.1 eV off.", "columns": ["x from the core's middle (Å)", "y", "the clean site's volume (% over the crystal's)", "nearest atoms", "binding (eV)"], "rows": [[-2.7, 3.4, 4.8, "12 Rh at 2.63–2.86 Å", 0.47], [-1.2, 1.3, 5.3, "12 Rh at 2.57–2.91 Å", 0.44], [-4.1, 1.3, 7.6, "13 Rh at 2.59–3.18 Å", 0.37], [18.4, -0.3, 0.0, "12 Rh at 2.67–2.69 Å", 0.01, "between the dislocations"], [-3.7, -3.1, -3.2, "12 Rh at 2.58–2.71 Å", -0.11], [-4.9, -0.8, -2.3, "11 Rh at 2.55–2.74 Å", -0.23]]}, "structures_in_PBEsol": {"about": "Of the main states. Atoms are given in Å from the guest, with z along the line, and at the core y normal to {111}. The crystal's nearest neighbours are 2.67 Å apart. A Löwdin charge depends on its basis, and suits only a comparison of the two places.", "clean_core": {"atoms_unlike_the_crystal's_by_common_neighbour_analysis_in_4.63_ang_of_line": {"hcp": 10, "other": 8}}, "at_the_core": {"ang_from_the_core's_middle": 4.3, "side": "away from the extra half-plane (stretched)", "clean_site's_Voronoi_volume_percent_over_the_crystal's": 4.8, "nearest_atoms": "12 Rh at 2.63–2.86 Å", "ang_off_its_site": 0.05, "host_atoms_that_moved_over_0.3_bonds": 0, "Lowdin_charge_e": 0.27, "moment_added_to_the_cell_muB": 0.0, "atoms": ["Nb 0.00 0.00 0.00", "Rh 1.48 -2.09 -0.58", "Rh -1.51 -2.06 -0.69", "Rh -1.43 0.07 2.28", "Rh -1.34 2.24 0.69", "Rh 1.43 0.04 -2.29", "Rh 0.03 -2.09 1.73", "Rh 1.46 2.19 0.71", "Rh 0.06 2.21 -1.62", "Rh -1.43 0.08 -2.34", "Rh 1.43 0.05 2.34", "Rh -2.84 0.14 -0.05", "Rh 2.86 0.04 0.03", "Rh 0.01 -2.08 -2.92", "Rh 0.05 2.20 3.02", "Rh -2.94 -2.00 1.56", "Rh -2.73 2.29 -1.64", "Rh 2.86 2.18 -1.60", "Rh 2.86 -2.08 1.75"]}, "in_the_perfect_crystal": {"nearest_atoms": "12 Rh at 2.68 Å", "ang_off_its_site": 0.0, "host_atoms_that_moved_over_0.3_bonds": 0, "Lowdin_charge_e": 0.24, "moment_added_to_the_cell_muB": 0.0, "atoms": ["Nb 0.00 0.00 0.00", "Rh 1.34 0.00 2.32", "Rh -1.34 0.00 -2.32", "Rh 1.34 0.00 -2.32", "Rh -1.34 0.00 2.32", "Rh 2.68 0.00 0.00", "Rh 0.00 -2.19 1.55", "Rh 0.00 2.19 -1.55", "Rh -2.68 0.00 0.00", "Rh 1.34 2.19 0.77", "Rh -1.34 -2.19 -0.77", "Rh 1.34 -2.19 -0.77", "Rh -1.34 2.19 0.77", "Rh 2.67 -2.18 1.54", "Rh -2.67 2.18 -1.54", "Rh 0.00 -2.18 -3.09", "Rh 0.00 2.18 3.09", "Rh 2.67 2.18 -1.54", "Rh -2.67 -2.18 1.54"]}}, "run_times": ["PBEsol relaxation of the host alone in the dipole's cell, with a search for lower electronic states, in our DFT code (744 atoms): 226 s on one H200.", "a search of a defect's sites and shapes, with the learned potential PET-MAD, 2 runs (288 to 744 atoms): 100 to 179 s each on 16 vCPUs (Intel Xeon).", "PBEsol relaxation of the defect in the dipole's cell, with a search for lower electronic states, in our DFT code, 6 runs (744 atoms): 217 to 233 s each on one H100.", "PBEsol single point of the host alone in the dipole's cell, on a finer mesh, in our DFT code (744 atoms): 194 s on one H200.", "PBEsol single point of the defect in the dipole's cell, on a finer mesh, in our DFT code, which lacked memory, which ended unfinished, 2 runs: 2 s each on 32 vCPUs (AMD EPYC).", "PBEsol single point of the host alone in the dipole's cell, on a finer mesh, in our DFT code (744 atoms): 136 s on one H100.", "PBEsol single point of the defect in the dipole's cell, on a finer mesh, in our DFT code, 2 runs (744 atoms): 151 to 174 s each on one H100.", "r²SCAN single point of the defect in the dipole's cell, with a search for lower electronic states, in our DFT code (744 atoms): 395 s on one H100.", "r²SCAN single point of the host alone in the dipole's cell, with a search for lower electronic states, in our DFT code (744 atoms): 344 s on one H200.", "RPBE single point of the defect in the dipole's cell, with a search for lower electronic states, in our DFT code (744 atoms): 214 s on one H100.", "RPBE single point of the host alone in the dipole's cell, with a search for lower electronic states, in our DFT code (744 atoms): 210 s on one H200.", "PBEsol relaxation of the host alone in the perfect supercell, with a search for lower electronic states, in our DFT code (288 atoms): 783 s on 16 vCPUs (AMD EPYC).", "PBEsol relaxation of the defect in the perfect supercell, with a search for lower electronic states, in our DFT code (288 atoms): 930 s on 16 vCPUs (AMD EPYC).", "PBEsol single point of the host alone in the perfect supercell, on a finer mesh, in our DFT code (288 atoms): 35 s on one H200.", "PBEsol single point of the defect in the perfect supercell, on a finer mesh, in our DFT code (288 atoms): 35 s on one H100.", "r²SCAN single point of the defect in the perfect supercell, with a search for lower electronic states, in our DFT code (288 atoms): 2,185 s on 16 vCPUs (AMD EPYC).", "r²SCAN single point of the host alone in the perfect supercell, with a search for lower electronic states, in our DFT code (288 atoms): 1,391 s on 16 vCPUs (AMD EPYC).", "RPBE single point of the defect in the perfect supercell, with a search for lower electronic states, in our DFT code (288 atoms): 820 s on 16 vCPUs (AMD EPYC).", "RPBE single point of the host alone in the perfect supercell, with a search for lower electronic states, in our DFT code (288 atoms): 789 s on 16 vCPUs (AMD EPYC)."]}